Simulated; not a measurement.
{"formula": "Fr2NaMnH6", "space_group": "P-3m1", "property": "magnetic ground state among collinear orders", "method": {"name": "r²SCAN", "program": "dft", "known_error": "On insulators without a U in our tests, it told rightly whether a magnet has a net moment or is an antiferromagnet in 124 of 135, missed measured ordered moments by 0.4 μB on average, and gave an order to 9 of 22 that really have none."}, "notes": ["The moments are spins alone, and a site's is that within a sphere whose radius is about 0.4 of its atom's shortest bond.", "The values with spin–orbit coupling rest on a further run, with no atom moved and the spins started along c. All the others leave it out.", "Nearly all the compounds of Fr from which the hull is built are copies of like elements' compounds, so a missing competing phase is likelier than usual."], "caution": "Some of these results are doubtful; see the notes after them.", "structure": {"cell": {"a": 6.37, "c": 5.555}, "sites": [["Fr", "2d", "1/3", "2/3", 0.2764], ["Na", "1a", 0, 0, 0], ["Mn", "1b", 0, 0, 0.5], ["H", "6i", 0.125, 0.875, 0.6726]], "relaxed_in": "r²SCAN", "starting_structure": "a guess, made by putting other elements into another crystal's structure, with its cell estimated from like compounds, by learned potentials and a fit to DFT's volumes"}, "values": {"magnetic_order": "antiferromagnetic", "kind_of_order_is_decided_in_this_method": true, "net_moment_μB_per_formula_unit": 0.0, "site_moments_μB": {"Mn": [1.6, -1.6]}, "with_spin_orbit": {"sizes_of_spin_moments_μB": {"Mn": 1.6}}, "without_it_on_the_same_k_points": {"sizes_of_spin_moments_μB": {"Mn": 1.6}}, "list_of_orders": [{"order": "the ground state's order (spins opposed in all of the Mn–Mn pairs at 5.55 Å and none at 6.37 Å)", "energy_meV_per_magnetic_atom": -1.0}, {"order": "spins opposed in all of the Mn–Mn pairs at 5.55 Å and 2/3 at 6.37 Å", "energy_meV_per_magnetic_atom": -0.9}, {"order": "spins opposed in none of the Mn–Mn pairs at 5.55 Å and 2/3 at 6.37 Å", "energy_meV_per_magnetic_atom": -0.2}, {"order": "parallel spins", "energy_meV_per_magnetic_atom": 0}]}, "ground_state": {"method": "r²SCAN", "program": "dft", "energy_above_hull_meV_per_atom": 4}, "notes_on_the_results": {"notes": ["By their coarse meshes of k-points, the list's energies can be several meV off.", "Spins are opposed in all of the Mn–Mn pairs at 5.55 Å and in none at 6.37 Å. The spins form alternating (001) layers, 5.6 Å apart.", "This is the lowest state found from five collinear starts. The list's distances and energies, per Mn, are from rougher runs with fewer k-points, on the structure relaxed from parallel spins. With the full k-points, and relaxed only where that promised a gain, this state lies 1.0 meV per Mn below parallel spins. Relaxing this order promised next to no gain, so its structure is the one to which the parallel start relaxed. The list leaves out the state without moments, which lies at +1889.", "Without a U, the gap in r²SCAN of a compound with moments on an open d shell can be several times too narrow."]}}